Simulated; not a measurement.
{"formula": "TiPd4Pt3", "space_group": "Immm", "property": "plasma frequency and Fermi velocity", "method": {"name": "r²SCAN", "program": "The DFT code and BoltzTraP2 26.3.1", "known_error": "In our tests on 28 metals, its plasma frequencies missed the measured ones by 13% in the median and were mostly too high, most of all in the magnets Fe and FeSn, at 1.7 and 2.6 times the measured."}, "notes": ["BoltzTraP2 interpolated the bands from 6084 irreducible k-points. The sums over the Fermi surface are at 300 K, without spin–orbit coupling. The plasma frequency is Drude's, unscreened. All electrons are taken to have one mean free path λ, which isn't calculated. Correlations that make electrons heavier are left out."], "structure": {"cell": {"a": 3.902, "b": 3.943, "c": 15.586}, "sites": [["Ti", "2a", 0, 0, 0], ["Pd", "4i", 0, 0, 0.2525], ["Pd", "4j", 0.5, 0, 0.122], ["Pt", "2c", 0.5, 0.5, 0], ["Pt", "4j", 0.5, 0, 0.3798]], "relaxed_in": "r²SCAN", "starting_structure": "a guess, made by putting other elements into another crystal's structure, and relaxing or resizing it with learned potentials"}, "values": {"plasma_frequency_eV": 4.07, "rms_fermi_velocity_1e5_m_per_s": 3.63, "resistivity_times_mean_free_path_1e-16_ohm_m2": 12.9, "lowest_plasma_frequency_eV": 3.06, "highest_plasma_frequency_eV": 4.52, "resistivity_times_mean_free_path_along_best_axis_1e-16_ohm_m2": 10.5, "resistivity_times_mean_free_path_along_worst_axis_1e-16_ohm_m2": 20.9}, "ground_state": {"method": "r²SCAN", "program": "dft", "energy_above_hull_meV_per_atom": 0, "magnetic_order": "none"}, "notes_on_the_results": {"notes": ["The plasma frequency is 4.52 eV along b, 4.46 along a and 3.06 along c, with a root mean square of 4.07. On their own k-mesh, these sums have 0.72 states per eV and atom at the Fermi level.", "The resistivity times λ is 10.5 × 10⁻¹⁶ Ω m² along a, 11.2 along b and 20.9 along c, with a harmonic mean of 12.9."]}, "run_times": {"this_property": ["r²SCAN single point with band energies (8 atoms, 392 k-points, bands at 110 k-points): 21 s on 4 vCPUs (AMD EPYC).", "r²SCAN single point with band energies, 14 runs (8 atoms, 392 k-points): from 12 s (bands at 320 k-points) to 23 s (bands at 986 k-points) on 16 vCPUs (AMD EPYC), summing to 4.2 min.", "BoltzTraP2, band interpolation and Boltzmann transport, 4 runs (8 atoms, 9 bands): from 4 s (110 irreducible k-points) to 27 s (1,972 irreducible k-points) on 4 vCPUs (AMD EPYC), summing to 45 s.", "BoltzTraP2, band interpolation and Boltzmann transport (8 atoms, 9 bands, 6,084 irreducible k-points): 1.9 min on 32 vCPUs (Intel Xeon).", "Together these used 2.2 vCPU-hours."]}}